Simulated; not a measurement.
{"formula": "RaThAs2", "space_group": "R-3m", "property": "Bader charges", "method": {"name": "r²SCAN+rVV10, with Bader's analysis of the density", "program": "our DFT code", "known_error": "In our tests on over 100 crystals, our DFT code's and VASP's mean charges of an element differed by 0.01 e in the median, and by about 0.3 e at most, in perchlorates, where our DFT code's match a calculation with all the electrons."}, "notes": ["A Bader charge is not an oxidation state: in a salt it's usually smaller, and in an alloy it also counts how the atoms share the space.", "Our own script averages the atoms' charges, and gives any maximum of the density on a bond between two like atoms of a non-metal or metalloid to those atoms.", "The values leave out spin–orbit coupling.", "The remaining notes are on the crystal's structure and ground state.", "Nearly all the compounds of Ra from which the hull is built are copies of like elements' compounds, so a missing competing phase is likelier than usual.", "With spin–orbit coupling a gap in r²SCAN+rVV10 is usually too narrow, so it needn't be nearer the real one than the gap without."], "caution": "The crystal's structure or ground state is in some doubt; see the notes after the results.", "values": {"mean_charges_e": {"Ra": 1.35, "Th": 2.03, "As": -1.69}, "mean_basin_volumes_Å3": {"Ra": 32.7, "Th": 24.0, "As": 37.5}}, "structure": {"cell": {"a": 4.448, "c": 23.076}, "sites": [["Ra", "3a", 0, 0, 0], ["Th", "3b", 0, 0, 0.5], ["As", "6c", 0, 0, 0.2353]], "relaxed_in": "r²SCAN+rVV10", "starting_structure": "a guess, made by putting other elements into another crystal's structure, with its cell estimated from like compounds, by learned potentials and a fit to DFT's volumes"}, "ground_state": {"method": "r²SCAN+rVV10", "program": "our DFT code", "energy_above_hull_meV_per_atom": 0, "magnetic_order": "none"}, "notes_on_the_results": {"notes": ["The remaining notes are on the crystal's structure and ground state.", "At its size, the gap in r²SCAN+rVV10 is typically 20 to 40% too narrow, by our tests, and can be under half the real one."]}, "run_times": {"this_property": ["Our DFT code, r²SCAN+rVV10 single point with Bader charges (4 atoms, 338 k-points): 18 s on 4 vCPUs (Intel Xeon)."]}}